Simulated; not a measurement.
{"what": "the Ga 2p XPS line, atom by atom", "series": ["the Ga 2p line in this stack, by the atom's bonds and depth, with typical atoms of the commonest and the most unlike bondings", "the Ga 2p line of a film, from that of the GaAs beside it, by the film", "the Ga 2p line of Ga in each bonding at an interface, from that of the GaAs there, by the stack"], "stack": "In₀.₅Ga₀.₅P on GaAs(001)", "model": "The clean cell has 192 atoms and is 11.3 × 11.3 Å in the plane. It repeats 18 Å of GaAs and 16 Å of In₀.₅Ga₀.₅P, with no vacuum. The cell is a coherent (001) superlattice of 18 Å of GaAs and 16 Å of In₀.₅Ga₀.₅P, with GaAs's r²SCAN lattice constant in the plane (a = 5.668 Å). The In₀.₅Ga₀.₅P is compressed by 0.2%. An alloy is ordered, so that each site's four neighbours have their sublattice's mean composition, and its band edges differ somewhat from a random one's. Both interfaces have Ga–P bonds. It was built from the ideal lattices, and r²SCAN relaxed its atoms and its period.", "method": "XPS binding energies by ΔSCF in VASP 6.6.1, with plane waves to 420 eV and PAW potentials, in the screened hybrid HSE06, the meta-GGA r²SCAN and the GGA PBEsol, each self-consistent. A binding energy is the total energy with one core electron taken from one atom, less the ground state's, with the atoms held. The valence electrons relax about the hole. The hole is spherical and has no spin, and the other core electrons are frozen, so there are no multiplets, spin–orbit splittings, satellites or widths. The structures were relaxed beforehand in our DFT code's HSE06. The runs have the one k-point (¼, ¼, ¼). The electron leaves the cell, and the hole's periodic images are removed by this study's own solution of Komsa and Pasquarello's model, with the layers' calculated optical permittivities. That leaves a lone hole at its nearest interface, with the thick layer on each side going on for ever, and with any layer of under 8.5 Å between them as it is. No layer has free carriers. The PAW files are As_GW, Ga_d, In_d and P_GW. VASP's warning from BRMIX comes once, as a charged cell's run starts from neutral atoms' densities, and is harmless there. Where mixing didn't settle, a run went on by direct minimisation, and any error from FEXCP is that first try's.", "known_errors": "Against measurements, this study's HSE06 values (r²SCAN's at metals) were off on average by 0.32 eV (28.4%) in 55 shifts of atoms at interfaces or defects (with the right sign in 50 of the 51 of 0.3 eV or more), 0.33 eV (12.1%) in 16 shifts between layers (with the right sign in 16 of the 16 of 0.3 eV or more) and 0.42 eV (42% of a typical shift of 1 eV) in 38 lines counted from another element's or from a metal's Fermi level. Our marks are 25% with nine right signs in ten for each of the first two groups, and 0.5 eV for the third. By those, the first misses. Without GeO₂'s values, whose miss led us to change Ge's PAW file, the first group was 0.29 eV (26.6%) off, and the first misses. 49 more measured values have no calculated one. A measured peak's assignment to a bonding is itself often inferred, and some were measured on another shell, as Ga's and Ge's 3d. Of the shifts in the first two groups, Ga's 6 were 0.39 eV (55%) off, too small. As a test of the frozen core, HSE06's shifts between gas molecules were set against all-electron ΔSCF in PySCF: Ga 2p was, on average over 2 shifts, 0.08 eV (5%) too large. In r²SCAN, a cell of twice the area moved six shifts in three clean stacks by up to 0.04 eV (4% of a shift of 1 eV), and a 4 × 4 mesh of k-points by up to 0.01. A shift between two layers includes this model's interface dipole. Its error can only be judged from the band offsets, which have the functional's own error too.", "conventions": "A shift is positive where the binding energy is higher, and counts from a layer's mean line in the clean stack: Ga 2p from that of the GaAs. A mean line is that of the layer's regular inner atoms, with their mean initial state and the mean screening of up to three of them. A shift's initial-state part is that of the core's Kohn–Sham level in the ground state, and its final-state part is the rest, which comes from how the hole is screened. Each binding energy is calculated as a difference from the same line in a gas. A shift uses no measured value. The valence edge of GaAs is its bulk's, at the layer's middle in the clean stack, in each functional's own bands, and a crystal's includes spin–orbit coupling. Its distance from this cell's last filled level is our DFT code's, with r²SCAN's for PBEsol. A measurement from the Fermi level is higher by that level's height over the edge. An IAO charge is an atom's charge in our DFT code's intrinsic atomic orbitals, in HSE06, without the hole. Atoms keep their numbers in the clean stack. A depth counts from the plane that divides two layers, which an interface's own atoms can lie on either side of. Interface 1 is the (001) interface of GaAs under In₀.₅Ga₀.₅P. Interface 2 is the (001) interface of In₀.₅Ga₀.₅P under GaAs.", "mean_lines": [{"line": "Ga 2p", "layer": "GaAs", "inner_atoms": 40, "of_which_a_hole_counts_in_the_mean": 1, "shift_eV": "the zero", "Ga 2p binding energy from the valence edge of GaAs, less that of gaseous GaCl₃ from the vacuum, eV": {"HSE06": -9.68, "r²SCAN": -9.43, "PBEsol": -9.14}, "standard_deviation_of_their_initial_state_shifts_in_PBEsol_eV": 0.01, "slope_of_the_layer's_initial_state_shifts_along_z_in_PBEsol_eV_per_nm": 0.0, "part of the line that is screening by the other layers, in the continuum model, eV": 0.0}, {"line": "Ga 2p", "layer": "In₀.₅Ga₀.₅P", "inner_atoms": 12, "of_which_a_hole_counts_in_the_mean": 1, "shift_eV": {"HSE06": 0.17, "r²SCAN": 0.16, "PBEsol": 0.14}, "Ga 2p binding energy from the valence edge of GaAs, less that of gaseous GaCl₃ from the vacuum, eV": {"HSE06": -9.5, "r²SCAN": -9.27, "PBEsol": -9.0}, "standard_deviation_of_their_initial_state_shifts_in_PBEsol_eV": 0.01, "slope_of_the_layer's_initial_state_shifts_along_z_in_PBEsol_eV_per_nm": 0.0, "part of the line that is screening by the other layers, in the continuum model, eV": 0.0}], "atoms_with_a_hole": [{"atom": "Ga52", "place": "9.2 Å into the GaAs from interface 1", "bonds_angstrom": {"As46": 2.454, "As60": 2.454, "As62": 2.454, "As44": 2.454}, "iao_charge": 0.08, "Ga 2p shift, eV": {"HSE06": -0.01, "r²SCAN": 0.0, "PBEsol": 0.0}, "parts_of_PBEsol's_shift_eV": {"initial_state": 0.0, "final_state": 0.0}}, {"atom": "Ga97", "place": "0.7 Å into the GaAs from interface 1", "bonds_angstrom": {"P105": 2.39, "P112": 2.39, "As90": 2.452, "As95": 2.452}, "iao_charge": 0.11, "Ga 2p shift, eV": {"HSE06": 0.07, "r²SCAN": 0.07, "PBEsol": 0.06}, "parts_of_PBEsol's_shift_eV": {"initial_state": 0.01, "final_state": 0.05}}, {"atom": "Ga117", "place": "2.1 Å into the In₀.₅Ga₀.₅P from interface 1", "bonds_angstrom": {"P122": 2.384, "P125": 2.384, "P105": 2.387, "P110": 2.387}, "iao_charge": 0.15, "Ga 2p shift, eV": {"HSE06": 0.13, "r²SCAN": 0.12, "PBEsol": 0.11}, "parts_of_PBEsol's_shift_eV": {"initial_state": 0.03, "final_state": 0.08}}, {"atom": "Ga151", "place": "7.8 Å into the In₀.₅Ga₀.₅P from interface 1", "bonds_angstrom": {"P159": 2.388, "P156": 2.388, "P144": 2.388, "P139": 2.388}, "iao_charge": 0.16, "Ga 2p shift, eV": {"HSE06": 0.18, "r²SCAN": 0.18, "PBEsol": 0.15}, "parts_of_PBEsol's_shift_eV": {"initial_state": 0.05, "final_state": 0.1}}], "agreement_of_the_functionals_on_those_shifts": {"margin": 0.1, "all methods": {"on_each_atom's_sign": {"agree": 2, "disagree": 0, "too_close_to_tell": 2}, "on_each_pair's_order": {"agree": 2, "disagree": 0, "too_close_to_tell": 4}}, "r²SCAN against HSE06": {"on_each_atom's_sign": {"agree": 2, "disagree": 0, "too_close_to_tell": 2}, "on_each_pair's_order": {"agree": 3, "disagree": 0, "too_close_to_tell": 3}, "mean_difference": 0.0, "mean_absolute_difference_as_percent_of_the_mean_size": null, "mean_absolute_difference_in_changes_between_atoms_as_percent_of_their_mean_size": 9.5}, "PBEsol against HSE06": {"on_each_atom's_sign": {"agree": 2, "disagree": 0, "too_close_to_tell": 2}, "on_each_pair's_order": {"agree": 2, "disagree": 0, "too_close_to_tell": 4}, "mean_difference": -0.0125, "mean_absolute_difference_as_percent_of_the_mean_size": null, "mean_absolute_difference_in_changes_between_atoms_as_percent_of_their_mean_size": 20.6}}, "PBEsol's initial-state shifts of all the Ga atoms, with no hole": [{"layer": "GaAs", "bonded_to": "four As", "atoms": 40, "mean_eV": 0.0, "range_eV": [-0.02, 0.02]}, {"layer": "GaAs", "bonded_to": "two As and two P", "atoms": 16, "mean_eV": 0.03, "range_eV": [0.01, 0.06]}, {"layer": "In₀.₅Ga₀.₅P", "bonded_to": "four P", "atoms": 20, "mean_eV": 0.03, "range_eV": [0.03, 0.05]}], "median minutes for one hole on 32 CPUs, with each functional starting from the last one's orbitals": {"PBEsol": 4.0, "r²SCAN": 6.6, "HSE06": 37.4}, "run_times": ["single points of the ground state in VASP, in PBEsol, then r²SCAN, then HSE06 (192 atoms): 3,134 s on 32 vCPUs (AMD EPYC).", "single points with a core hole in VASP, in PBEsol, then r²SCAN, then HSE06, 4 runs (192 atoms): 2,531 to 3,779 s each on 32 vCPUs (AMD EPYC)."]}